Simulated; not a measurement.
{"formula": "CaGa3CmO7", "space_group": "P2_1", "property": "orbital make-up of the electronic states", "method": {"name": "r²SCAN, with Löwdin's projections of the states", "program": "our DFT code", "known_error": "In our tests on 61 crystals, our DFT code and VASP agreed within 0.05 eV on a centre and 1 point on a share nine times in ten, but another choice of orbitals often changes a share by 10 to 60% of itself, and typically moves a centre by 0.1 eV, or by 0.3 for an early metal's d and 0.7 for a metal's p."}, "notes": ["Our DFT code projects the states on free atoms' orbitals, made orthogonal by Löwdin's method, and our own script averages over energy, so counts and shares are approximate.", "A shell's centre is the mean energy of the middle 80% of its filled states, over all its element's atoms, and its marks are the means around their 10% and 90% points. Its count includes its share of the bonds, so a formally empty shell has one too.", "What a shell has below the lowest energy that is counted, as in the 2s bands of N, O and F, is left out, so its count can be short.", "Energies are from the valence-band top, and states are counted down to −12 eV, or −17 for Ga 4s. A shell may have gaps between its marks, so its centre is a mean and needn't be a level. Weight in a distant band can pull a mark far out, and the centre too.", "In reality the 5f states of Cm are much changed by spin–orbit coupling and by correlation, which are left out, so their figures are only a rough guide.", "The shares of the highest filled and the lowest empty state are means over any states that are degenerate with them. Those within 0.3 eV can differ, since a flatter band nearby can outweigh that state.", "The empty d shell of Ca is projected on for the shares, and not for the counts.", "The d shells of Ca and Cm are wide enough to take in part of the neighbours' states, so their weight in the filled states can be too high.", "The remaining notes are on the crystal's structure and ground state.", "Nearly all the compounds of Cm from which the hull is built are copies of like elements' compounds, so a missing competing phase is likelier than usual.", "The gap in r²SCAN is typically 20 to 30% too narrow, by our tests.", "With spin–orbit coupling a gap in r²SCAN is usually too narrow, so it needn't be nearer the real one than the gap without.", "r²SCAN can choose the wrong magnetic order, or give one to a crystal that really has none."], "caution": "Some of these results are doubtful; see the notes after them.", "values": {"filled_shells": {"Ga 4s": {"electrons_per_atom": 0.5, "centre_eV": -5.51, "lower_mark_eV": -7.7, "upper_mark_eV": -3.8}, "Ga 4p": {"electrons_per_atom": 0.8, "centre_eV": -3.39, "lower_mark_eV": -4.8, "upper_mark_eV": -1.9}, "Cm 6d": {"electrons_per_atom": 1.1, "centre_eV": -2.72, "lower_mark_eV": -4.9, "upper_mark_eV": -1.1}, "Cm 5f": {"electrons_per_atom": 7.1, "centre_eV": -0.67, "lower_mark_eV": -1.8, "upper_mark_eV": -0.2}, "O 2p": {"electrons_per_atom": 5.0, "centre_eV": -2.31, "lower_mark_eV": -4.8, "upper_mark_eV": -0.9}}, "shares_within_0.3_eV_of_the_valence_band_top_percent": {"Cm 5f": 60, "O 2p": 36, "Cm 6d": 1, "Ga 4p": 1, "the rest": 2}, "shares_within_0.3_eV_of_the_conduction_band_bottom_percent": {"Ga 4s": 18, "O 2p": 12, "Cm 6d": 3, "Ga 4p": 2, "Ca 3d": 1, "Cm 5f": 1, "the rest": 64}, "shares_of_the_highest_filled_state_percent": {"Cm 5f": 51, "O 2p": 45, "Cm 6d": 2, "the rest": 2}, "shares_of_the_lowest_empty_state_percent": {"Ga 4s": 18, "O 2p": 9, "Cm 6d": 2, "Ca 3d": 1, "Ga 4p": 1, "the rest": 69}}, "structure": {"cell": {"a": 5.23, "b": 7.872, "c": 7.9, "beta": 89.32}, "sites": [["Ca", "2a", 0.028, 0, 0.4242], ["Ga", "2a", 0.4707, 0.7977, 0.6029], ["Ga", "2a", 0.4635, 0.5105, 0.891], ["Ga", "2a", 0.5088, 0.1542, 0.761], ["Cm", "2a", 0, 0.3119, 0.0939], ["O", "2a", 0.1925, 0.0164, 0.105], ["O", "2a", 0.1862, 0.2988, 0.3794], ["O", "2a", 0.2953, -0.0121, 0.6826], ["O", "2a", 0.2641, 0.5808, 0.0787], ["O", "2a", 0.3029, 0.3035, 0.8756], ["O", "2a", 0.31, 0.7684, 0.4003], ["O", "2a", 0.2999, 0.6356, 0.7296]], "relaxed_in": "r²SCAN", "starting_structure": "a guess, made by putting other elements into another crystal's structure, with its cell estimated from like compounds, by learned potentials and a fit to DFT's volumes"}, "ground_state": {"method": "r²SCAN", "program": "our DFT code", "energy_above_hull_meV_per_atom": 21, "magnetic_order": "antiferromagnetic", "kind_of_order_is_decided_in_this_method": false}, "notes_on_the_results": {"notes": ["The rest of the states lies in shells that aren't named, such as most elements' outer s, or in no orbital, as between the atoms. At the conduction-band bottom it is so large that the named shells are a poor description. Most metals' empty p shells aren't projected on, so their neighbours' counts and shares take in part of that weight.", "The remaining notes are on the crystal's structure and ground state.", "The magnetic order is undecided, since the lowest states are too close to rank with confidence.", "The gap depends on the order: in r²SCAN and on the same k-points, another state, with a net moment of 7.0 μB per formula unit, has a gap that is 0.13 eV narrower."]}, "run_times": {"this_property": ["Our DFT code, r²SCAN single point with density of states, 2 runs (24 atoms, 80 k-points, 539-point k-mesh for the density of states, spin-polarised): 8.6 to 14 min each on 16 vCPUs (Intel Xeon).", "Of these, the runs added for the analysis of the shells (methods run: r²SCAN) used 3.6 vCPU-hours.", "Of these, the runs added for the analysis of the band edges (methods run: r²SCAN) used 2.3 vCPU-hours.", "A calculation may also rest on runs that weren't added for it."]}}